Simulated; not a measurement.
{"formula": "Ba2Pt9Ga16", "space_group": "Immm", "property": "Bader charges", "method": {"name": "r²SCAN, with Bader's analysis of the density", "program": "our DFT code", "known_error": "In our tests on over 100 crystals, our DFT code's and VASP's mean charges of an element differed by 0.01 e in the median, and by about 0.3 e at most, in perchlorates, where our DFT code's match a calculation with all the electrons."}, "notes": ["Sites are numbered by element in the order of the structure's list, and are given only where an element's atoms differ by 0.05 e or more.", "A Bader charge is not an oxidation state: in a salt it's usually smaller, and in an alloy it also counts how the atoms share the space.", "Our own script averages the atoms' charges, and gives any maximum of the density on a bond between two like atoms of a non-metal or metalloid to those atoms.", "Electrons between the atoms, as in an electride, count as an atom's unless the density has a maximum there.", "The values leave out spin–orbit coupling."], "values": {"mean_charges_e": {"Ba": 1.26, "Pt": -1.28, "Ga": 0.56}, "charges_of_unlike_sites_e": {"Pt1": -1.37, "Pt2": -1.09, "Pt3": -1.4, "Pt4": -1.3, "Ga1": 0.65, "Ga2": 0.45, "Ga3": 0.63, "Ga4": 0.61, "Ga5": 0.47}, "mean_basin_volumes_Å3": {"Ba": 24.1, "Pt": 23.1, "Ga": 14.1}}, "structure": {"cell": {"a": 4.143, "b": 12.634, "c": 18.435}, "sites": [["Ba", "4i", 0, 0, 0.2255], ["Pt", "2a", 0, 0, 0], ["Pt", "4h", 0, 0.2324, 0.5], ["Pt", "4j", 0.5, 0, 0.3781], ["Pt", "8l", 0, 0.3057, 0.3448], ["Ga", "4g", 0, 0.3896, 0], ["Ga", "4j", 0.5, 0, 0.0846], ["Ga", "8l", 0, 0.1159, 0.3902], ["Ga", "8l", 0, 0.1704, 0.0745], ["Ga", "8l", 0, 0.3047, 0.2059]], "relaxed_in": "r²SCAN", "starting_structure": "a guess, made by putting other elements into another crystal's structure, and relaxing or resizing it with learned potentials"}, "ground_state": {"method": "r²SCAN", "program": "our DFT code", "energy_above_hull_meV_per_atom": 5, "magnetic_order": "none"}, "run_times": {"this_property": ["Our DFT code, r²SCAN single point with Bader charges (27 atoms, 192 k-points): 60 s on 16 vCPUs (Intel Xeon)."]}}